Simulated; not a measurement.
{"formula": "Au3ScO6", "space_group": "P-1", "property": "infrared spectrum", "method": {"name": "r²SCAN, from the harmonic vibrations at Γ and the Born charges", "program": "our DFT code", "known_error": "In our tests of r²SCAN on 200 measured infrared and Raman lines of 41 crystals, half of the frequencies were within 1.6% and nine in ten within 7%, soft ones worst, but no intensity was compared with a measurement."}, "notes": ["By symmetry, the optical modes are 9Ag, seen in Raman spectra alone; and 18Au, seen in infrared spectra alone.", "Only a few kinds of bond are examined in naming a mode's motion, so it may also stretch others.", "The lines are at their harmonic, transverse frequencies. Stability away from Γ wasn't calculated. Intensities are areas, averaged over directions and for a mole of the formula as it's written. A relative one has the largest as 100, and is null where symmetry forbids the line. Only the main shares of the kinetic energy are given.", "The values leave out spin–orbit coupling.", "The remaining notes are on the crystal's structure and ground state.", "In our tests on compounds of Rh, Ir, Pd, Pt or Au with oxygen or a halogen, the gap in r²SCAN was typically 30 to 50% narrower than HSE06's, which may itself be too wide."], "values": {"infrared_active_lines": 18, "strongest_line_cm-1": 661, "its_intensity_km_per_mol": 2002, "total_intensity_km_per_mol": 5915, "highest_polar_longitudinal_frequency_cm-1": 744, "lines": [{"frequency_cm-1": 103, "symmetry": "Au", "relative_intensity": 0, "raman_active": false, "kinetic_energy": "Au 94%"}, {"frequency_cm-1": 110, "symmetry": "Au", "relative_intensity": 0, "raman_active": false, "kinetic_energy": "Au 95%"}, {"frequency_cm-1": 115, "symmetry": "Ag", "relative_intensity": null, "raman_active": true, "kinetic_energy": "O 100%"}, {"frequency_cm-1": 132, "symmetry": "Au", "relative_intensity": 0, "raman_active": false, "kinetic_energy": "Au 90%"}, {"frequency_cm-1": 138, "symmetry": "Au", "relative_intensity": 5, "raman_active": false, "kinetic_energy": "Au 65%, Sc 30%"}, {"frequency_cm-1": 155, "symmetry": "Au", "relative_intensity": 4, "raman_active": false, "kinetic_energy": "Au 77%, Sc 16%"}, {"frequency_cm-1": 162, "symmetry": "Ag", "relative_intensity": null, "raman_active": true, "kinetic_energy": "O 100%"}, {"frequency_cm-1": 172, "symmetry": "Au", "relative_intensity": 7, "raman_active": false, "kinetic_energy": "Sc 50%, Au 47%"}, {"frequency_cm-1": 221, "symmetry": "Au", "relative_intensity": 0, "raman_active": false, "kinetic_energy": "Au 49%, O 37%"}, {"frequency_cm-1": 235, "symmetry": "Au", "relative_intensity": 15, "raman_active": false, "kinetic_energy": "O 72%, Sc 16%"}, {"frequency_cm-1": 256, "symmetry": "Ag", "relative_intensity": null, "raman_active": true, "kinetic_energy": "O 100%"}, {"frequency_cm-1": 256, "symmetry": "Au", "relative_intensity": 1, "raman_active": false, "kinetic_energy": "O 76%"}, {"frequency_cm-1": 271, "symmetry": "Au", "relative_intensity": 9, "raman_active": false, "kinetic_energy": "Sc 60%, Au 27%"}, {"frequency_cm-1": 312, "symmetry": "Au", "relative_intensity": 1, "raman_active": false, "kinetic_energy": "O 72%, Au 22%"}, {"frequency_cm-1": 324, "symmetry": "Au", "relative_intensity": 15, "raman_active": false, "kinetic_energy": "Sc 64%, Au 25%"}, {"frequency_cm-1": 504, "symmetry": "Ag", "relative_intensity": null, "raman_active": true, "kinetic_energy": "O 100%", "motion": "stretches Sc–O and Au–O"}, {"frequency_cm-1": 546, "symmetry": "Ag", "relative_intensity": null, "raman_active": true, "kinetic_energy": "O 100%", "motion": "stretches Sc–O and Au–O"}, {"frequency_cm-1": 564, "symmetry": "Au", "relative_intensity": 3, "raman_active": false, "kinetic_energy": "O 96%", "motion": "stretches Sc–O and Au–O"}, {"frequency_cm-1": 601, "symmetry": "Au", "relative_intensity": 53, "raman_active": false, "kinetic_energy": "O 88%", "motion": "stretches Au–O and Sc–O"}, {"frequency_cm-1": 605, "symmetry": "Ag", "relative_intensity": null, "raman_active": true, "kinetic_energy": "O 100%", "motion": "stretches Au–O and Sc–O"}, {"frequency_cm-1": 623, "symmetry": "Au", "relative_intensity": 35, "raman_active": false, "kinetic_energy": "O 91%", "motion": "stretches Au–O and Sc–O"}, {"frequency_cm-1": 628, "symmetry": "Ag", "relative_intensity": null, "raman_active": true, "kinetic_energy": "O 100%", "motion": "stretches Au–O"}, {"frequency_cm-1": 633, "symmetry": "Au", "relative_intensity": 34, "raman_active": false, "kinetic_energy": "O 92%", "motion": "stretches Au–O"}, {"frequency_cm-1": 661, "symmetry": "Au", "relative_intensity": 100, "raman_active": false, "kinetic_energy": "O 91%", "motion": "stretches Au–O"}, {"frequency_cm-1": 669, "symmetry": "Ag", "relative_intensity": null, "raman_active": true, "kinetic_energy": "O 100%", "motion": "stretches Au–O"}, {"frequency_cm-1": 706, "symmetry": "Au", "relative_intensity": 10, "raman_active": false, "kinetic_energy": "O 94%", "motion": "stretches Au–O"}, {"frequency_cm-1": 729, "symmetry": "Ag", "relative_intensity": null, "raman_active": true, "kinetic_energy": "O 100%", "motion": "stretches Au–O"}]}, "structure": {"cell": {"a": 4.367, "b": 5.727, "c": 5.832, "alpha": 67.9, "beta": 87.1, "gamma": 90.82}, "sites": [["Au", "1a", 0, 0, 0], ["Au", "1e", 0.5, 0.5, 0], ["Au", "1f", 0.5, 0, 0.5], ["Sc", "1g", 0, 0.5, 0.5], ["O", "2i", 0.1793, 0.1435, 0.6517], ["O", "2i", 0.2393, 0.6884, 0.154], ["O", "2i", 0.3172, 0.6549, 0.6745]], "relaxed_in": "r²SCAN", "starting_structure": "a guess, made by putting other elements into another crystal's structure, and relaxing or resizing it with learned potentials"}, "ground_state": {"method": "r²SCAN", "program": "our DFT code", "energy_above_hull_meV_per_atom": 0, "magnetic_order": "none"}, "repeats": [{"of": "the infrared spectrum", "report": ["Where the record gives no value, any figure that this repeat has for it isn't a value either.", "The force constants were calculated again, by displacements in VASP with r²SCAN, on the first calculation's structure, with no atom relaxed again. The highest mode lies at 730 cm⁻¹. The line at 661 cm⁻¹ moves to 663. The strengths rest on Born charges from finite fields in VASP with r²SCAN. The strongest line, at 663 cm⁻¹ and of symmetry Au, has 2011 km/mol for each formula unit. All the infrared modes together have 5926, or 43.93 km/mol for each Å³. The strongest has 34% of the whole spectrum's strength."]}], "notes_on_the_results": {"notes": ["The Born charges, as means over directions and each element's atoms, are 2.06 for Au, 4.43 for Sc and −1.77 for O. A line's dipole needn't follow from the mean Born charges, since their principal values run from −0.04 to 3.64 for Au and from −2.99 to −0.59 for O."]}, "run_times": {"this_property": ["Our DFT code, r²SCAN DFPT Γ-point phonons, permittivity and Born charges with their ground state (10 atoms, 180 k-points, further k-points of its own for the field's response): 63 s on 16 vCPUs (AMD EPYC)."]}}